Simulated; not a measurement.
{"formula": "PbCeF6", "space_group": "P2/c", "property": "Bader charges", "method": {"name": "r²SCAN, with Bader's analysis of the density", "program": "our DFT code", "known_error": "In our tests on over 100 crystals, our DFT code's and VASP's mean charges of an element differed by 0.01 e in the median, and by about 0.3 e at most, in perchlorates, where our DFT code's match a calculation with all the electrons."}, "notes": ["A Bader charge is not an oxidation state: in a salt it's usually smaller, and in an alloy it also counts how the atoms share the space.", "Our own script averages the atoms' charges, and gives any maximum of the density on a bond between two like atoms of a non-metal or metalloid to those atoms.", "The values leave out spin–orbit coupling.", "The remaining notes are on the crystal's structure and ground state.", "With spin–orbit coupling a gap in r²SCAN is usually too narrow, so it needn't be nearer the real one than the gap without."], "caution": "The crystal's structure or ground state is in some doubt; see the notes after the results.", "structure": {"cell": {"a": 6.779, "b": 5.287, "c": 7.879, "beta": 120.69}, "sites": [["Pb", "2e", 0, 0.0216, 0.25], ["Ce", "2f", 0.5, 0.4764, 0.25], ["F", "4g", 0.1939, 0.3134, 0.6944], ["F", "4g", 0.245, 0.1774, 0.0828], ["F", "4g", 0.3791, 0.299, 0.4619]], "relaxed_in": "r²SCAN", "starting_structure": "a guess, made by putting other elements into another crystal's structure, and relaxing or resizing it with learned potentials"}, "values": {"mean_charges_e": {"Pb": 1.68, "Ce": 2.68, "F": -0.73}, "mean_basin_volumes_Å3": {"Pb": 20.9, "Ce": 14.5, "F": 14.3}}, "ground_state": {"method": "r²SCAN", "program": "our DFT code", "energy_above_hull_meV_per_atom": 0, "magnetic_order": "none"}, "notes_on_the_results": {"notes": ["The remaining notes are on the crystal's structure and ground state.", "The crystal's relaxation moved far from the starting structure.", "Learned potentials relaxed some other structures of this formula and put them higher, and DFT didn't calculate them, so one may still be lower.", "Spin–orbit coupling narrows the gap in r²SCAN little, if at all. In our tests on such compounds of Pb, Bi or Po, that gap was typically 20 to 30% narrower than HSE06's, which may itself be too wide."]}, "run_times": {"this_property": ["Our DFT code, r²SCAN single point with Bader charges (16 atoms, 160 k-points): 27 s on 16 vCPUs (Intel Xeon)."]}}